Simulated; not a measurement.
{"material": "Pnma Ca₃SiO(110) on P4₂/mnm TiO₂(110)", "family": "junctions of semiconductors and insulators", "design": {"substrate": "TiO2", "film": "Ca3SiO", "fit": 1}, "method": "One abrupt interface between two stoichiometric slabs in vacuum, at 0 K, with the film strained to the substrate. Indices are on the axes of each space group's standard setting. Each crystal was relaxed beforehand in r²SCAN+rVV10 in VASP. The learned potential PET-MAD ranked its faces and endings, and with D3 chose the arrangement, and but for magnetic metals and some other magnets set the film's thinning and inner displacements and each slab's far face, which DFT holds as they are. r²SCAN+rVV10 in our DFT code (PAW, 480 eV, dipole correction) relaxed up to 6 Å on each side of the interface, and the same atoms of each slab alone, for up to three pairs of endings. The values are those of the pair with the highest work of separation less the cost of its two cuts, which is the potential's less what the bare slabs gain in DFT. Band edges are those of the unstrained bulk crystals in HSE06, plus any spin–orbit shift from r²SCAN in VASP, lined up by the atoms' potentials in each slab's middle, and followed to the interface along any field there.", "check_against_measurements": {"summary": "The valence offsets were compared with published measurements on 103 pairs, whatever face was measured, and the conduction offsets on 40, many of them derived from measured gaps. They were 0.91 and 0.93 eV off (root mean square). Half of the valence offsets were within 0.38 eV, but 19 missed by over 1 eV, and the worst by 3.9 eV. Sorted afterwards, those with a face that is said to be made neutral by a partly filled plane, or with a warning of a field, did no better than predicting no change, and those with a gap of over 6 eV were about 1.2 eV off. The work and the dipole are unchecked. About a fifth of the library was added after this comparison: most of its magnets, ordered alloys and semimetals, every crystal of over 24 atoms, and those with Pr, Nd or a noble gas.", "properties": {"valence offset": {"bar": "missed, with a mean error in a change of 0.92 eV, against a bar of 0.35 and 1.76 for predicting no change", "least_change_taken_as_resolved": "0.95 eV"}, "conduction offset": {"bar": "missed, with a mean error in a change of 0.70 eV, against a bar of 0.35 and 1.42 for predicting no change", "least_change_taken_as_resolved": "0.95 eV"}}}, "warnings": ["Nothing tests how far the two crystals would react in time, or whether this interface could be grown. Other faces, endings or oxygen contents can give very different values."], "caution": "Some of these results are doubtful; see the notes after them.", "substrate": {"formula": "TiO2", "space_group": "P4_2/mnm", "lattice_lengths_A": [4.587, 4.587, 2.957], "face": "(110)", "cells_in_the_ending": 1, "outer_planes_before_relaxing": "O, Ti₂O₂ at 1.3 Å, O at 2.5 Å", "on_the_relaxed_bare_face": "each element's outermost atom lies at a depth of 0.0 Å for O and 1.1 Å for Ti", "hse06_gap_eV": 3.37, "r2scan_rvv10_gap_without_spin_orbit_coupling_eV": 2.21, "spin_orbit_coupling_included": false, "bare_ionisation_energy_eV": 8.07, "bare_electron_affinity_eV": 4.69}, "film": {"formula": "Ca3SiO", "space_group": "Pnma", "lattice_lengths_A": [6.632, 9.374, 6.652], "face": "(110)", "cells_in_the_ending": 1, "outer_planes_before_relaxing": "Ca₃Si, O₂ at 1.4 Å, Ca₆Si₂ at 2.8 Å (the cut goes through a plane of Ca₆Si₂, and leaves it partly filled, with Ca₃Si)", "on_the_relaxed_bare_face": "each element's outermost atom lies at a depth of 0.0 Å for Ca, 0.1 Å for Si and 1.3 Å for O", "note": "The lattice lengths are the unstrained crystal's, and the bare levels the strained film's.", "hse06_gap_eV": 0.55, "r2scan_rvv10_gap_without_spin_orbit_coupling_eV": 0.27, "spin_orbit_coupling_included": false, "bare_ionisation_energy_eV": 2.55, "bare_electron_affinity_eV": 2.0}, "fit": "1 cell of Ca₃SiO(110) on 4 of TiO₂(110), with [001] along [1-10], in 76.7 Å² and 234 atoms; the film is strained by +3.0% and −2.5% in the plane and +0.1% along its normal", "values": {"valence_offset_eV": 3.33, "conduction_offset_eV": 0.51, "work_of_separation_J_per_m2": 1.56, "shortest_distance_across_A": 2.24, "interface_dipole_eV": -2.18, "alignment": "staggered (type II), with the lower conduction edge in TiO₂ and the higher valence edge in Ca₃SiO"}, "standard_errors": {"valence_offset_eV": 0.2, "conduction_offset_eV": 0.2, "interface_dipole_eV": 0.2}, "definitions": {"valence_offset_eV": "The film's valence edge less the substrate's.", "conduction_offset_eV": "The film's conduction edge less the substrate's.", "work_of_separation_J_per_m2": "The energy to part the interface into two relaxed slabs, with the film still strained.", "shortest_distance_across_A": "The shortest distance between an atom of the substrate and one of the film.", "interface_dipole_eV": "How far joining raises the film's levels against the substrate's, from where a common vacuum level puts them.", "standard_errors": "Rough allowances for tied endings, a field in a slab, charge in r²SCAN's bands or a semimetal's gap on the k-mesh. They aren't statistical, and leave out the method's own error."}, "search": ["the learned potential PET-MAD, with D3's dispersion, relaxed 30 placings of 3 pairs of endings, and has a work of separation of 1.85 J/m² for this one", "TiO₂ ends, before relaxing and in one cell of its face, in O, Ti₂O₂ at 1.3 Å, O at 2.5 Å", "Ca₃SiO ends, before relaxing and in one cell of its face, in Ca₃Si, O₂ at 1.4 Å, Ca₆Si₂ at 2.8 Å (the cut goes through a plane of Ca₆Si₂, and leaves it partly filled, with Ca₃Si)"], "other_endings": ["in the same DFT with Ca₃SiO ending in Ca₃Si, O₂ at 1.5 Å, Ca₆Si₂ at 2.8 Å (the cut goes through a plane of Ca₆Si₂, and leaves it partly filled, with Ca₃Si), which ranks 0.03 J/m² behind: valence offset +3.33 eV, conduction offset +0.51 eV, dipole −2.19 eV and work of separation 1.56 J/m², with a bare ionisation energy of 2.55 eV for Ca₃SiO and Ca–O nearest across (its joined cell's furthest atom, of Ca, moved 0.59 Å; less sure, for a field in a slab and charge in r²SCAN's own bands)", "another pair of endings ties with the first, in this ranking or in the potential's alone, so its values could have come first"], "bonding": "shortest distance across 2.24 Å (Ca–O, the film's atom first); contacts within 1.17 times their covalent radii and 0.7 Å of both atoms' shortest: Ca–O 10.4 per nm² at 2.24–2.49 Å, Si–Ti 1.3 per nm² at 2.52 Å, Ca–Ti 1.3 per nm² at 3.02 Å", "structure": {"cell_A": [[0.0, 6.488, 0.0], [-11.83, 0.0, 0.0], [0.0, 0.0, 57.6]], "symbols": "O Ti Ti O O O O Ti Ti O O O O Ti Ti O O O O Ti Ti O O O O Ti Ti O O O O Ti Ti O O O O Ti Ti O O O O Ti Ti O O O O Ti Ti O O O O Ti Ti O O O O Ti Ti O O O O Ti Ti O O O O Ti Ti O O O O Ti Ti O O O O Ti Ti O O O O Ti Ti O O O O Ti Ti O O O O Ti Ti O O O O Ti Ti O O O O Ti Ti O O O O Ti Ti O O O O Ti Ti O O O O Ti Ti O O O O Ti Ti O O O Ca Ca Si Ca O O Ca Ca Si Ca Ca Si Ca Ca O O Ca Ca Si Ca Ca Si Ca Ca O O Ca Ca Si Ca Ca Si Ca Ca O O Ca Ca Si Ca Ca Si Ca Ca O O Ca Ca Si Ca Ca Si Ca Ca O O Ca Ca Si Ca Ca Si Ca Ca O O Ca Ca Si Ca Ca Si Ca Ca O O Ca Ca Si Ca Ca Si Ca Ca O O Ca Si Ca Ca", "substrate_atoms": 144, "positions_from_the_learned_potential_A": [[-8.86, 6.48, 6.67], [-8.87, 3.24, 8.13], [-7.38, 0.0, 7.74], [-7.39, 2.03, 7.8], [-7.39, 4.46, 7.81], [-8.87, 0.0, 9.21], [-8.87, 3.24, 9.93], [-8.86, 6.49, 11.06], [-7.39, 3.24, 11.28], [-7.39, 5.19, 11.17], [-7.39, 1.3, 11.17], [-8.87, 3.24, 12.46], [-8.87, 0.0, 13.16], [-8.87, 3.24, 14.43], [-7.39, 0.0, 14.43], [-7.39, 1.97, 14.43], [-7.39, 4.51, 14.43], [-8.87, 0.0, 15.7], [-8.87, 3.24, 16.41], [-8.87, 0.0, 17.68], [-7.39, 3.24, 17.68], [-7.39, 5.22, 17.68], [-7.39, 1.27, 17.68], [-8.87, 3.24, 18.95], [-8.87, 0.0, 19.65], [-8.87, 3.28, 20.94], [-7.35, 0.03, 20.77], [-7.4, 1.96, 20.94], [-7.42, 4.52, 20.93], [-8.88, 0.02, 22.21], [-8.87, 3.23, 23.0], [-8.89, 0.02, 23.96], [-7.35, 3.34, 24.12], [-7.41, 5.25, 24.34], [-7.39, 1.2, 24.47], [-8.8, 3.22, 25.62], [-5.9, 6.48, 6.67], [-5.91, 3.24, 8.13], [-4.42, 0.0, 7.74], [-4.43, 2.03, 7.8], [-4.43, 4.46, 7.81], [-5.91, 0.0, 9.21], [-5.91, 3.24, 9.93], [-5.9, 6.49, 11.06], [-4.44, 3.24, 11.28], [-4.44, 5.19, 11.17], [-4.44, 1.3, 11.17], [-5.91, 3.24, 12.46], [-5.91, 0.0, 13.16], [-5.91, 3.24, 14.43], [-4.44, 0.0, 14.43], [-4.44, 1.97, 14.43], [-4.44, 4.51, 14.43], [-5.91, 0.0, 15.7], [-5.91, 3.24, 16.41], [-5.91, 0.0, 17.68], [-4.44, 3.24, 17.68], [-4.44, 5.22, 17.68], [-4.44, 1.27, 17.68], [-5.91, 3.24, 18.95], [-5.91, 0.0, 19.65], [-5.91, 3.24, 20.86], [-4.35, 6.47, 20.95], [-4.44, 1.97, 20.95], [-4.44, 4.51, 20.93], [-5.96, 6.46, 22.19], [-5.96, 3.26, 22.87], [-5.87, 6.44, 23.98], [-4.38, 3.16, 24.09], [-4.46, 5.21, 24.27], [-4.45, 1.24, 24.07], [-5.84, 3.2, 25.41], [-2.95, 6.48, 6.67], [-2.95, 3.24, 8.13], [-1.46, 0.0, 7.74], [-1.47, 2.03, 7.8], [-1.47, 4.46, 7.81], [-2.96, 0.0, 9.21], [-2.96, 3.24, 9.93], [-2.95, 6.49, 11.06], [-1.48, 3.24, 11.28], [-1.48, 5.19, 11.17], [-1.48, 1.3, 11.17], [-2.96, 3.24, 12.46], [-2.96, 0.0, 13.16], [-2.96, 3.24, 14.43], [-1.48, 0.0, 14.43], [-1.48, 1.97, 14.43], [-1.48, 4.51, 14.43], [-2.96, 0.0, 15.7], [-2.96, 3.24, 16.41], [-2.96, 0.0, 17.68], [-1.48, 3.24, 17.68], [-1.48, 5.22, 17.68], [-1.48, 1.27, 17.68], [-2.96, 3.24, 18.95], [-2.96, 0.0, 19.65], [-2.95, 3.23, 20.88], [-1.56, 6.48, 20.93], [-1.46, 1.97, 20.93], [-1.46, 4.52, 20.92], [-2.94, 6.48, 22.16], [-2.88, 3.26, 22.86], [-3.05, 0.04, 24.68], [-1.4, 3.37, 24.11], [-1.46, 5.27, 24.4], [-1.41, 1.23, 24.56], [-2.99, 3.2, 25.36], [-11.82, 6.48, 6.67], [-11.83, 3.24, 8.13], [-10.33, 0.0, 7.74], [-10.35, 2.03, 7.8], [-10.34, 4.46, 7.81], [-11.83, 0.0, 9.21], [-11.83, 3.24, 9.93], [-11.82, 6.49, 11.06], [-10.35, 3.24, 11.28], [-10.35, 5.19, 11.17], [-10.35, 1.3, 11.17], [0.0, 3.24, 12.46], [0.0, 0.0, 13.16], [0.0, 3.24, 14.43], [-10.35, 0.0, 14.43], [-10.35, 1.97, 14.43], [-10.35, 4.51, 14.43], [0.0, 0.0, 15.7], [0.0, 3.24, 16.41], [0.0, 0.0, 17.68], [-10.35, 3.24, 17.68], [-10.35, 5.22, 17.68], [-10.35, 1.27, 17.68], [0.0, 3.24, 18.95], [0.0, 0.0, 19.65], [-11.83, 3.25, 20.92], [-10.39, 0.04, 20.77], [-10.35, 1.96, 20.95], [-10.34, 4.53, 20.96], [-11.82, 0.02, 22.22], [-11.82, 3.25, 22.95], [-0.02, 0.01, 24.0], [-10.28, 3.24, 24.53], [-10.34, 5.27, 24.38], [-10.35, 1.23, 24.4], [-0.0, 3.25, 25.54], [-6.74, 5.65, 50.67], [-4.14, 3.24, 50.93], [-4.06, 0.16, 50.79], [-1.32, 5.56, 50.84], [-0.23, 0.33, 49.51], [-5.96, 3.71, 49.62], [-10.92, 2.01, 48.7], [-4.64, 4.99, 48.2], [-8.15, 0.31, 48.23], [-2.16, 0.77, 48.4], [-7.86, 3.73, 48.22], [-1.92, 3.75, 48.3], [-5.46, 1.69, 48.47], [-11.06, 5.39, 48.13], [-9.98, 3.57, 47.07], [-4.09, 0.4, 46.95], [-8.97, 1.91, 45.77], [-2.79, 5.47, 45.6], [-6.11, 3.57, 45.63], [-0.15, 3.37, 45.71], [-6.04, 0.16, 45.63], [-0.07, 0.35, 45.53], [-3.37, 2.19, 45.69], [-9.11, 5.19, 45.54], [-8.02, 0.36, 44.3], [-2.1, 3.6, 44.3], [-6.93, 2.02, 43.06], [-0.92, 5.12, 42.95], [-4.1, 0.39, 42.97], [-10.0, 0.56, 42.96], [-4.08, 3.8, 42.95], [-9.97, 3.63, 42.93], [-1.32, 1.88, 42.94], [-7.15, 5.26, 42.83], [-6.05, 3.6, 41.59], [-0.13, 0.36, 41.59], [-4.94, 1.95, 40.36], [-10.77, 5.33, 40.25], [-2.13, 3.57, 40.26], [-8.01, 3.4, 40.23], [-2.08, 0.15, 40.22], [-7.99, 0.33, 40.21], [-11.18, 2.09, 40.23], [-5.16, 5.19, 40.13], [-4.07, 0.36, 38.88], [-9.99, 3.6, 38.88], [-2.98, 2.02, 37.64], [-8.8, 5.12, 37.54], [-0.15, 0.39, 37.55], [-6.06, 0.56, 37.54], [-0.13, 3.8, 37.53], [-6.02, 3.63, 37.51], [-9.21, 1.88, 37.52], [-3.2, 5.26, 37.41], [-2.1, 3.6, 36.18], [-8.02, 0.36, 36.18], [-0.99, 1.95, 34.94], [-6.82, 5.33, 34.83], [-10.01, 3.57, 34.84], [-4.07, 3.4, 34.82], [-9.97, 0.15, 34.8], [-4.05, 0.33, 34.8], [-7.23, 2.09, 34.82], [-1.22, 5.19, 34.71], [-0.13, 0.36, 33.47], [-6.04, 3.6, 33.47], [-10.92, 2.12, 32.28], [-4.8, 4.99, 32.02], [-8.07, 0.39, 32.31], [-2.1, 0.52, 32.13], [-8.0, 3.87, 31.96], [-2.05, 3.61, 32.22], [-5.38, 1.74, 32.16], [-10.93, 5.39, 31.86], [-10.01, 3.61, 30.65], [-4.06, 0.31, 30.83], [-9.0, 1.67, 29.71], [-2.64, 5.53, 29.26], [-6.24, 3.48, 29.54], [-0.32, 3.44, 29.56], [-6.04, 0.03, 29.29], [-0.0, 0.43, 29.49], [-3.46, 2.2, 29.6], [-9.05, 5.04, 28.56], [-7.99, 0.36, 28.23], [-2.24, 3.54, 28.35], [-7.16, 1.82, 26.73], [-4.04, 0.4, 27.01], [-4.34, 3.92, 26.99], [-1.46, 2.01, 26.83]], "relaxed_positions_A": [[-8.86, 6.48, 6.67], [-8.87, 3.24, 8.13], [-7.38, 0.0, 7.74], [-7.39, 2.03, 7.8], [-7.39, 4.46, 7.81], [-8.87, 0.0, 9.21], [-8.87, 3.24, 9.93], [-8.86, 6.49, 11.06], [-7.39, 3.24, 11.28], [-7.39, 5.19, 11.17], [-7.39, 1.3, 11.17], [-8.87, 3.24, 12.46], [-8.87, 0.0, 13.16], [-8.87, 3.24, 14.43], [-7.39, 0.0, 14.43], [-7.39, 1.97, 14.43], [-7.39, 4.51, 14.43], [-8.87, 0.0, 15.7], [-8.87, 3.24, 16.41], [-8.87, 0.0, 17.68], [-7.39, 3.24, 17.68], [-7.39, 5.22, 17.68], [-7.39, 1.27, 17.68], [-8.87, 3.24, 18.95], [-8.87, 0.0, 19.65], [-8.87, 3.25, 20.96], [-7.35, 0.01, 20.8], [-7.4, 1.96, 20.92], [-7.41, 4.52, 20.93], [-8.88, 0.02, 22.22], [-8.86, 3.22, 22.97], [-8.9, 0.02, 23.98], [-7.41, 3.32, 24.17], [-7.41, 5.24, 24.33], [-7.39, 1.18, 24.49], [-8.8, 3.19, 25.56], [-5.9, 6.48, 6.67], [-5.91, 3.24, 8.13], [-4.42, 0.0, 7.74], [-4.43, 2.03, 7.8], [-4.43, 4.46, 7.81], [-5.91, 0.0, 9.21], [-5.91, 3.24, 9.93], [-5.9, 6.49, 11.06], [-4.44, 3.24, 11.28], [-4.44, 5.19, 11.17], [-4.44, 1.3, 11.17], [-5.91, 3.24, 12.46], [-5.91, 0.0, 13.16], [-5.91, 3.24, 14.43], [-4.44, 0.0, 14.43], [-4.44, 1.97, 14.43], [-4.44, 4.51, 14.43], [-5.91, 0.0, 15.7], [-5.91, 3.24, 16.41], [-5.91, 0.0, 17.68], [-4.44, 3.24, 17.68], [-4.44, 5.22, 17.68], [-4.44, 1.27, 17.68], [-5.91, 3.24, 18.95], [-5.91, 0.0, 19.65], [-5.91, 3.24, 20.89], [-4.35, 6.49, 20.98], [-4.44, 1.97, 20.94], [-4.44, 4.52, 20.94], [-5.96, 6.47, 22.2], [-5.97, 3.24, 22.88], [-5.87, 6.43, 24.01], [-4.43, 3.16, 24.08], [-4.46, 5.2, 24.26], [-4.45, 1.24, 24.06], [-5.85, 3.19, 25.42], [-2.95, 6.48, 6.67], [-2.95, 3.24, 8.13], [-1.46, 0.0, 7.74], [-1.47, 2.03, 7.8], [-1.47, 4.46, 7.81], [-2.96, 0.0, 9.21], [-2.96, 3.24, 9.93], [-2.95, 6.49, 11.06], [-1.48, 3.24, 11.28], [-1.48, 5.19, 11.17], [-1.48, 1.3, 11.17], [-2.96, 3.24, 12.46], [-2.96, 0.0, 13.16], [-2.96, 3.24, 14.43], [-1.48, 0.0, 14.43], [-1.48, 1.97, 14.43], [-1.48, 4.51, 14.43], [-2.96, 0.0, 15.7], [-2.96, 3.24, 16.41], [-2.96, 0.0, 17.68], [-1.48, 3.24, 17.68], [-1.48, 5.22, 17.68], [-1.48, 1.27, 17.68], [-2.96, 3.24, 18.95], [-2.96, 0.0, 19.65], [-2.94, 3.24, 20.89], [-1.56, 6.49, 20.94], [-1.46, 1.97, 20.92], [-1.46, 4.52, 20.93], [-2.94, 6.48, 22.18], [-2.89, 3.25, 22.87], [-3.06, 0.04, 24.7], [-1.47, 3.35, 24.16], [-1.47, 5.25, 24.41], [-1.41, 1.22, 24.58], [-2.97, 3.2, 25.37], [-11.82, 6.48, 6.67], [-11.83, 3.24, 8.13], [-10.33, 0.0, 7.74], [-10.35, 2.03, 7.8], [-10.34, 4.46, 7.81], [-11.83, 0.0, 9.21], [-11.83, 3.24, 9.93], [-11.82, 6.49, 11.06], [-10.35, 3.24, 11.28], [-10.35, 5.19, 11.17], [-10.35, 1.3, 11.17], [0.0, 3.24, 12.46], [0.0, 0.0, 13.16], [0.0, 3.24, 14.43], [-10.35, 0.0, 14.43], [-10.35, 1.97, 14.43], [-10.35, 4.51, 14.43], [0.0, 0.0, 15.7], [0.0, 3.24, 16.41], [0.0, 0.0, 17.68], [-10.35, 3.24, 17.68], [-10.35, 5.22, 17.68], [-10.35, 1.27, 17.68], [0.0, 3.24, 18.95], [0.0, 0.0, 19.65], [-11.81, 3.25, 20.97], [-10.38, 0.01, 20.8], [-10.35, 1.96, 20.94], [-10.34, 4.53, 20.96], [-11.83, 0.02, 22.24], [-11.81, 3.24, 22.96], [-0.03, -0.01, 24.02], [-10.34, 3.23, 24.48], [-10.34, 5.26, 24.39], [-10.35, 1.22, 24.39], [-0.0, 3.24, 25.53], [-6.72, 5.66, 50.7], [-4.12, 3.25, 50.96], [-4.04, 0.17, 50.83], [-1.3, 5.57, 50.88], [-0.21, 0.34, 49.54], [-5.95, 3.72, 49.65], [-10.9, 2.02, 48.73], [-4.62, 5.0, 48.23], [-8.13, 0.32, 48.27], [-2.14, 0.78, 48.43], [-7.84, 3.74, 48.26], [-1.9, 3.76, 48.33], [-5.44, 1.7, 48.5], [-11.04, 5.4, 48.16], [-9.96, 3.58, 47.1], [-4.07, 0.41, 46.98], [-8.95, 1.92, 45.81], [-2.77, 5.48, 45.63], [-6.09, 3.58, 45.66], [-0.13, 3.38, 45.74], [-6.02, 0.17, 45.66], [-0.05, 0.36, 45.56], [-3.35, 2.2, 45.72], [-9.09, 5.2, 45.58], [-8.0, 0.37, 44.34], [-2.08, 3.61, 44.34], [-6.91, 2.03, 43.09], [-0.9, 5.13, 42.99], [-4.08, 0.4, 43.01], [-9.98, 0.57, 42.99], [-4.06, 3.81, 42.98], [-9.95, 3.64, 42.96], [-1.3, 1.89, 42.97], [-7.13, 5.27, 42.86], [-6.03, 3.61, 41.63], [-0.11, 0.37, 41.63], [-4.92, 1.96, 40.39], [-10.75, 5.34, 40.28], [-2.11, 3.58, 40.29], [-7.99, 3.41, 40.27], [-2.06, 0.16, 40.26], [-7.97, 0.34, 40.25], [-11.16, 2.1, 40.27], [-5.14, 5.2, 40.16], [-4.05, 0.37, 38.92], [-9.97, 3.61, 38.92], [-2.96, 2.03, 37.68], [-8.78, 5.13, 37.57], [-0.13, 0.4, 37.59], [-6.04, 0.57, 37.57], [-0.11, 3.81, 37.56], [-6.0, 3.64, 37.54], [-9.19, 1.89, 37.55], [-3.18, 5.27, 37.44], [-2.08, 3.61, 36.21], [-8.0, 0.37, 36.21], [-0.97, 1.96, 34.98], [-6.8, 5.34, 34.87], [-9.99, 3.58, 34.88], [-4.05, 3.41, 34.85], [-9.95, 0.16, 34.84], [-4.03, 0.34, 34.83], [-7.21, 2.1, 34.85], [-1.2, 5.2, 34.74], [-0.11, 0.37, 33.5], [-6.02, 3.61, 33.5], [-10.92, 2.12, 32.3], [-4.81, 5.02, 32.06], [-8.06, 0.41, 32.33], [-2.09, 0.51, 32.17], [-8.0, 3.85, 32.03], [-2.04, 3.63, 32.22], [-5.34, 1.75, 32.2], [-10.92, 5.39, 31.93], [-10.0, 3.64, 30.69], [-4.06, 0.31, 30.83], [-8.99, 1.7, 29.73], [-2.66, 5.51, 29.28], [-6.23, 3.44, 29.55], [-0.31, 3.48, 29.6], [-6.03, 0.04, 29.32], [-0.03, 0.46, 29.54], [-3.41, 2.19, 29.64], [-9.07, 5.08, 28.76], [-7.98, 0.37, 28.28], [-2.24, 3.53, 28.35], [-7.19, 1.82, 26.78], [-4.01, 0.4, 27.0], [-4.33, 3.89, 27.01], [-1.41, 1.99, 26.88]], "largest_force_eV_per_A": 0.056}, "notes_on_the_results": {"warnings": ["The slab of TiO₂ carries a field, by which its levels are put 0.35 eV lower at the interface than in its middle. The values are less sure for that.", "Ca₃SiO's bare levels, and so the dipole, are those of its partly filled plane, and may be far from a real surface's. So may the line-up, where the crystals hardly bond.", "In r²SCAN's narrower gaps the two crystals' bands overlap, so charge that passes between them may make the offsets too small."]}, "run_times": ["structure search with the learned potential PET-MAD and D3 (234 atoms): 478 s on 16 vCPUs (AMD EPYC).", "r²SCAN+rVV10 potentials and edges of a bulk crystal in our DFT code, 2 runs (6 to 20 atoms): 4 to 6 s each on 16 vCPUs (AMD EPYC).", "HSE06 band edges of a bulk crystal in our DFT code (6 atoms): 6 s on 16 vCPUs (AMD EPYC).", "HSE06 band edges of a bulk crystal in our DFT code (20 atoms): 9 s on 60 vCPUs (AMD EPYC).", "r²SCAN+rVV10 relaxation of a slab in our DFT code, 5 runs (90 to 234 atoms): 119 to 1,995 s each on 16 vCPUs (AMD EPYC, Intel Xeon).", "r²SCAN+rVV10 single point of a slab in our DFT code, 5 runs (90 to 234 atoms): 62 to 508 s each on 16 vCPUs (AMD EPYC)."]}